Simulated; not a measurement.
{"formula": "BaPdF5", "space_group": "P-1", "property": "Bader charges", "method": {"name": "r²SCAN, with Bader's analysis of the density", "program": "our DFT code", "known_error": "In our tests on over 100 crystals, our DFT code's and VASP's mean charges of an element differed by 0.01 e in the median, and by about 0.3 e at most, in perchlorates, where our DFT code's match a calculation with all the electrons."}, "notes": ["Sites are numbered by element in the order of the structure's list, and are given only where an element's atoms differ by 0.05 e or more.", "A Bader charge is not an oxidation state: in a salt it's usually smaller, and in an alloy it also counts how the atoms share the space.", "Our own script averages the atoms' charges, and gives any maximum of the density on a bond between two like atoms of a non-metal or metalloid to those atoms.", "The remaining notes are on the crystal's structure and ground state.", "In our tests on compounds of Rh, Ir, Pd, Pt or Au with oxygen or a halogen, the gap in r²SCAN was typically 30 to 50% narrower than HSE06's, which may itself be too wide."], "values": {"mean_charges_e": {"Ba": 1.77, "Pd": 1.49, "F": -0.65}, "charges_of_unlike_sites_e": {"Pd1": 1.13, "Pd2": 1.85, "F1": -0.62, "F2": -0.71, "F3": -0.69, "F4": -0.62, "F5": -0.62}, "mean_basin_volumes_Å3": {"Ba": 23.2, "Pd": 13.5, "F": 13.4}}, "structure": {"cell": {"a": 4.837, "b": 5.243, "c": 9.15, "alpha": 94.94, "beta": 102, "gamma": 111.59}, "sites": [["Ba", "2i", 0.1953, 0.5022, 0.768], ["Pd", "1a", 0, 0, 0], ["Pd", "1f", 0.5, 0, 0.5], ["F", "2i", 0.1046, 0.7894, 0.5312], ["F", "2i", 0.2177, 0.4066, 0.0708], ["F", "2i", 0.2796, 0.0325, 0.8686], ["F", "2i", 0.3103, 0.0671, 0.3072], ["F", "2i", 0.4512, 0.6567, 0.3832]], "relaxed_in": "r²SCAN", "starting_structure": "a guess, made by putting other elements into another crystal's structure, and relaxing or resizing it with learned potentials"}, "ground_state": {"method": "r²SCAN", "program": "our DFT code", "energy_above_hull_meV_per_atom": 2, "magnetic_order": "none"}, "notes_on_the_results": {"notes": ["The remaining notes are on the crystal's structure and ground state.", "An estimate puts this formula's other structure higher. It rests on a stored DFT result in our DFT code's r²SCAN+rVV10, shifted by a fit to the scale of our DFT code's r²SCAN. Only the shift depends on a structure that a learned potential relaxed."]}, "run_times": {"this_property": ["Our DFT code, r²SCAN single point with Bader charges (14 atoms, 196 k-points): 12 s on 16 vCPUs (AMD EPYC)."]}}